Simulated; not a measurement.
{"formula": "ZnSb2", "space_group": "P2_1/c", "property": "Bader charges", "method": {"name": "r²SCAN+rVV10, with Bader's analysis of the density", "program": "our DFT code", "known_error": "In our tests on over 100 crystals, our DFT code's and VASP's mean charges of an element differed by 0.01 e in the median, and by about 0.3 e at most, in perchlorates, where our DFT code's match a calculation with all the electrons."}, "notes": ["A Bader charge is not an oxidation state: in a salt it's usually smaller, and in an alloy it also counts how the atoms share the space.", "Our own script averages the atoms' charges, and gives any maximum of the density on a bond between two like atoms of a non-metal or metalloid to those atoms.", "The values leave out spin–orbit coupling.", "The remaining notes are on the crystal's structure and ground state.", "Without spin–orbit coupling, a narrow gap in r²SCAN+rVV10 of a compound of Sb, Te, Hg or Tl can be too wide as well as too narrow."], "values": {"mean_charges_e": {"Zn": 0.32, "Sb": -0.16}, "mean_basin_volumes_Å3": {"Zn": 19.2, "Sb": 36.1}}, "structure": {"cell": {"a": 10.102, "b": 8.443, "c": 8.788, "beta": 102.55}, "sites": [["Zn", "4e", 0.0888, 0.2488, 0.397], ["Zn", "4e", 0.3857, 0.5993, 0.7217], ["Sb", "4e", 0.0509, 0.7461, 0.3879], ["Sb", "4e", 0.241, 0.5065, 0.9247], ["Sb", "4e", 0.2441, 0.5024, 0.4458], ["Sb", "4e", 0.398, 0.5849, 0.2235]], "relaxed_in": "r²SCAN+rVV10", "starting_structure": "a guess, made by putting other elements into another crystal's structure, and relaxing or resizing it with learned potentials"}, "ground_state": {"method": "r²SCAN+rVV10", "program": "our DFT code", "energy_above_hull_meV_per_atom": 0, "magnetic_order": "none"}, "run_times": {"this_property": ["Our DFT code, r²SCAN+rVV10 single point with Bader charges (24 atoms, 60 k-points): 34 s on 16 vCPUs (AMD EPYC)."]}}